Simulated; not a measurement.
{"series": "Thermal ALD from Ru(tmm)(CO)3 and H2", "what_changes": "the film or its face", "about": "These values are gathered from the members' own records, and the series may have further members that aren't given here. A pair of members is compared in the methods that have both. The methods disagree on it if two put it in opposite orders, each by more than any stated margin, and it's otherwise too close to tell if one is within that margin. Signs are counted likewise. A percentage is null where the mean size is within the margin. Agreement between methods doesn't show that they're right.", "quantities": [{"quantity": "the lowest temperature at which one dose of the precursor by itself leaves a C atom a nm² in broken ligands, in K", "methods_and_checks": ["Our own mean-field simulations of thermal ALD on one face of the film, every 25 °C from 50 to 650 °C, with rate constants from plane-wave DFT: rev-vdW-DF2's structures and vibrations, and each functional's single points. Doses are 10 Pa of the precursor for 2 s and 100 Pa of each co-reactant for 10 s. optB88-vdW is close kin to rev-vdW-DF2, and RPBE has no dispersion, which can give a molecule a false barrier to landing. The model has only the film's own surface and buries free carbon only where a quantity says so, so it can miss the decomposition that ends a real window. It assumes that by-products never return, so that an uphill cycle can run, that a dose of Si or B limits itself, and that just one layer of a compound film can react in a cycle, and mixes freely. It also assumes that H and a co-reactant's own species don't crowd the precursor's, though in DFT's layers they do. Many windows rest on that, so a note gives rev-vdW-DF2's value with shared crowding where it differs. Each cycle has its own list of steps, whose choice can change a carbon-bearing precursor's growth hundreds of times, and decide whether there is any. A full layer can jam, since a step's products need their whole size in it, which can give a false lack of growth. Growth can be very sensitive to those sizes: making one residue 7% smaller cut one cycle's a hundredfold, and giving fragments that differ only in H their own sizes, in place of one, moved some onsets by over 200 K, in several functionals alike. Growth counts as the film's where it's near its composition, the precursor doesn't go on depositing with its residues, and no one foreign solid stays favoured, with over one atom a nm² of its foreign elements on the face, through all the doses (in unlimited growth, the precursor's) of the last cycle, or of most of the last ones where they swing. One usually is after some dose, so a real film may be impure. Growth doesn't count as self-limited where a longer dose of the precursor, or of a co-reactant with Al or Zn, was found to raise the deposit steeply, to several layers. All four functionals put every checked deposition from a halide, a carbonyl or RuO4 too far uphill, by about half of its enthalpy's mean size, so a lack of growth, or etching, may be false even where they agree. This model missed our pass mark against published processes (70% of each outcome right, and temperatures within 50 K, better than guessing their median and 75% in order). So did an earlier version, whose cases guided its changes. It ran at its own doses, on flat faces, and is fitted to no case, but wasn't built blind to any. Growth counted, self-limited or not, at any temperature that the paper tried, unless one foreign solid stayed favoured. The figures are rev-vdW-DF2's. Its new cases are too few for a pass. Of 6 processes that grew the metal, it grew it in 3, but all of those are just old cases with one more dose. In 6 that grew an oxide or a nitride, it grew no metal, but nothing else either. For 7 precursors, its temperatures of decomposition were a mean 219 K from the published ones (42% of the absolute temperature; +162 K with its sign), or 120 K (23%; +40 K) if their carbon can become graphite, against 85 K for guessing their median. Many of the published ones are only upper bounds, and one is disputed. On the old cases, which are no test of the changes, it grew the metal in 19 of the 24 that did (RPBE in 4, and rev-vdW-DF2 in 2 if every adsorbate crowds every other), and wrongly in 3 of the 11 that didn't. It was off by 78 K (16%; +58 K) in 18 lowest reported temperatures of growth, against 47 K for guessing, and by 267 K (50%; +255 K) in 8 of decomposition, or 126 K (24%; +37 K) with graphite, against 86 K. Temperatures outside 50 to 650 °C count as those ends, and without graphite 9 of the 15 precursors didn't decompose below 650 °C. Most of the processes that grew the metal burn the ligands of Ru, Rh or Ir, and none confirms the model's growth from a chloride, or of a silicide or an aluminide. The model also missed our pass mark on published processes for Co, Cu, Ni, Pt, W and four nitrides, with no silicide or aluminide among them. They were listed beforehand, but the model was then changed after runs on closely related cycles, and a few weren't calculated. In rev-vdW-DF2 it grew the metal in 13 of 15 that did (7 if every adsorbate crowds every other, and 4 in RPBE), though two of those were only a Cu precursor's own decomposition. The count stayed at 13 until more of nitrogen's steps were added, which made it 14, but that came after these results had been seen, so the gain is no test. It grew the metal in just 2 of 12 more that had been set aside as poorer tests. It grew a conducting nitride in 2 of 10 that did, and only from 450 °C. Of 28 that gave an oxide, another nitride or nothing, it wrongly grew the conductor in 11 (4 with that crowding), and nothing in 14. With O₂ or O₃ as the only co-reactant, all 12 processes of Co, Cu, Ni and W really gave oxides, but it gave the metal in 7. It was off by a mean 122 K (23% of the absolute temperature; +89 K with its sign) in 11 lowest reported temperatures of growth, most of all on the nitrides, against 79 K for guessing their median. In 11 temperatures of decomposition, many only bounds and none on Cu or Ni, it was off by 264 K (51%; +264 K), or 135 K (26%; +84 K) with graphite, against 66 K. Those figures count as 650 °C the 2 that didn't grow below that, and the 7 that didn't decompose (1 with graphite)."], "members": [{"member": "Ru(0001)", "note": "Perhaps lower in rev-vdW-DF2, r²SCAN+rVV10, optB88-vdW and RPBE. The precursor's carbon has no sink in the model's main runs, so any that stays shuts the face, and limits the growth by assumption. A lack of deposition by the precursor alone, or a window's upper end, is therefore no sign that it's stable. In the other limit, if its carbon can also become graphite with no barrier, which may be too easy, the precursor alone first goes on depositing at 300 °C in rev-vdW-DF2. Only bare C atoms and chains become graphite, so any other fragments can jam the face, and delay that by over 100 K.", "rev-vdW-DF2": 323.0, "r²SCAN+rVV10": 323.0, "optB88-vdW": 323.0, "RPBE": 323.0}, {"member": "Ru(10-11)", "note": "Perhaps lower in rev-vdW-DF2, r²SCAN+rVV10, optB88-vdW and RPBE. The precursor's carbon has no sink in the model's main runs, so any that stays shuts the face, and limits the growth by assumption. A lack of deposition by the precursor alone, or a window's upper end, is therefore no sign that it's stable. In the other limit, if its carbon can also become graphite with no barrier, which may be too easy, the precursor alone first goes on depositing at 275 °C in rev-vdW-DF2. Only bare C atoms and chains become graphite, so any other fragments can jam the face, and delay that by over 100 K.", "rev-vdW-DF2": 323.0, "r²SCAN+rVV10": 323.0, "optB88-vdW": 323.0, "RPBE": 323.0}, {"member": "Ru(10-15)", "note": "Perhaps lower in rev-vdW-DF2, r²SCAN+rVV10, optB88-vdW and RPBE. In the model all sites are alike, and each fragment and top has the best place that was found, so on this face every site can act as the step's edge, and the terraces have no paths of their own. As the precursor lands, a ligand already lets go of much of its hold on the metal, so its binding includes that, and its first barriers aren't those of the whole molecule. Whether a search finds such a form is partly chance, and can make similar precursors' binding differ by over 2 eV. The precursor's carbon has no sink in the model's main runs, so any that stays shuts the face, and limits the growth by assumption. A lack of deposition by the precursor alone, or a window's upper end, is therefore no sign that it's stable. In the other limit, if its carbon can also become graphite with no barrier, which may be too easy, the precursor alone first goes on depositing at 125 °C in rev-vdW-DF2. Only bare C atoms and chains become graphite, so any other fragments can jam the face, and delay that by over 100 K.", "rev-vdW-DF2": 323.0, "r²SCAN+rVV10": 323.0, "optB88-vdW": 323.0, "RPBE": 323.0}], "agreement": {"margin": 25.0, "all methods but RPBE": {"on_each_member's_sign": {"agree": 3, "disagree": 0}, "on_each_pair's_order": {"agree": 0, "disagree": 0, "too_close_to_tell": 3}}, "all methods": {"on_each_member's_sign": {"agree": 3, "disagree": 0}, "on_each_pair's_order": {"agree": 0, "disagree": 0, "too_close_to_tell": 3}}, "r²SCAN+rVV10 against rev-vdW-DF2": {"on_each_member's_sign": {"agree": 3, "disagree": 0}, "on_each_pair's_order": {"agree": 0, "disagree": 0, "too_close_to_tell": 3}, "mean_difference": 0.0, "mean_absolute_difference_as_percent_of_the_mean_size": 0.0, "mean_absolute_difference_in_changes_between_members_as_percent_of_their_mean_size": null}, "optB88-vdW against rev-vdW-DF2": {"on_each_member's_sign": {"agree": 3, "disagree": 0}, "on_each_pair's_order": {"agree": 0, "disagree": 0, "too_close_to_tell": 3}, "mean_difference": 0.0, "mean_absolute_difference_as_percent_of_the_mean_size": 0.0, "mean_absolute_difference_in_changes_between_members_as_percent_of_their_mean_size": null}, "RPBE against rev-vdW-DF2": {"on_each_member's_sign": {"agree": 3, "disagree": 0}, "on_each_pair's_order": {"agree": 0, "disagree": 0, "too_close_to_tell": 3}, "mean_difference": 0.0, "mean_absolute_difference_as_percent_of_the_mean_size": 0.0, "mean_absolute_difference_in_changes_between_members_as_percent_of_their_mean_size": null}}}, {"quantity": "the lowest temperature at which the precursor by itself goes on depositing if its carbon can also become graphite with no barrier, in K", "methods_and_checks": ["Our own mean-field simulations of thermal ALD on one face of the film, every 25 °C from 50 to 650 °C, with rate constants from plane-wave DFT: rev-vdW-DF2's structures and vibrations, and each functional's single points. Doses are 10 Pa of the precursor for 2 s and 100 Pa of each co-reactant for 10 s. optB88-vdW is close kin to rev-vdW-DF2, and RPBE has no dispersion, which can give a molecule a false barrier to landing. The model has only the film's own surface and buries free carbon only where a quantity says so, so it can miss the decomposition that ends a real window. It assumes that by-products never return, so that an uphill cycle can run, that a dose of Si or B limits itself, and that just one layer of a compound film can react in a cycle, and mixes freely. It also assumes that H and a co-reactant's own species don't crowd the precursor's, though in DFT's layers they do. Many windows rest on that, so a note gives rev-vdW-DF2's value with shared crowding where it differs. Each cycle has its own list of steps, whose choice can change a carbon-bearing precursor's growth hundreds of times, and decide whether there is any. A full layer can jam, since a step's products need their whole size in it, which can give a false lack of growth. Growth can be very sensitive to those sizes: making one residue 7% smaller cut one cycle's a hundredfold, and giving fragments that differ only in H their own sizes, in place of one, moved some onsets by over 200 K, in several functionals alike. Growth counts as the film's where it's near its composition, the precursor doesn't go on depositing with its residues, and no one foreign solid stays favoured, with over one atom a nm² of its foreign elements on the face, through all the doses (in unlimited growth, the precursor's) of the last cycle, or of most of the last ones where they swing. One usually is after some dose, so a real film may be impure. Growth doesn't count as self-limited where a longer dose of the precursor, or of a co-reactant with Al or Zn, was found to raise the deposit steeply, to several layers. All four functionals put every checked deposition from a halide, a carbonyl or RuO4 too far uphill, by about half of its enthalpy's mean size, so a lack of growth, or etching, may be false even where they agree. This model missed our pass mark against published processes (70% of each outcome right, and temperatures within 50 K, better than guessing their median and 75% in order). So did an earlier version, whose cases guided its changes. It ran at its own doses, on flat faces, and is fitted to no case, but wasn't built blind to any. Growth counted, self-limited or not, at any temperature that the paper tried, unless one foreign solid stayed favoured. The figures are rev-vdW-DF2's. Its new cases are too few for a pass. Of 6 processes that grew the metal, it grew it in 3, but all of those are just old cases with one more dose. In 6 that grew an oxide or a nitride, it grew no metal, but nothing else either. For 7 precursors, its temperatures of decomposition were a mean 219 K from the published ones (42% of the absolute temperature; +162 K with its sign), or 120 K (23%; +40 K) if their carbon can become graphite, against 85 K for guessing their median. Many of the published ones are only upper bounds, and one is disputed. On the old cases, which are no test of the changes, it grew the metal in 19 of the 24 that did (RPBE in 4, and rev-vdW-DF2 in 2 if every adsorbate crowds every other), and wrongly in 3 of the 11 that didn't. It was off by 78 K (16%; +58 K) in 18 lowest reported temperatures of growth, against 47 K for guessing, and by 267 K (50%; +255 K) in 8 of decomposition, or 126 K (24%; +37 K) with graphite, against 86 K. Temperatures outside 50 to 650 °C count as those ends, and without graphite 9 of the 15 precursors didn't decompose below 650 °C. Most of the processes that grew the metal burn the ligands of Ru, Rh or Ir, and none confirms the model's growth from a chloride, or of a silicide or an aluminide. The model also missed our pass mark on published processes for Co, Cu, Ni, Pt, W and four nitrides, with no silicide or aluminide among them. They were listed beforehand, but the model was then changed after runs on closely related cycles, and a few weren't calculated. In rev-vdW-DF2 it grew the metal in 13 of 15 that did (7 if every adsorbate crowds every other, and 4 in RPBE), though two of those were only a Cu precursor's own decomposition. The count stayed at 13 until more of nitrogen's steps were added, which made it 14, but that came after these results had been seen, so the gain is no test. It grew the metal in just 2 of 12 more that had been set aside as poorer tests. It grew a conducting nitride in 2 of 10 that did, and only from 450 °C. Of 28 that gave an oxide, another nitride or nothing, it wrongly grew the conductor in 11 (4 with that crowding), and nothing in 14. With O₂ or O₃ as the only co-reactant, all 12 processes of Co, Cu, Ni and W really gave oxides, but it gave the metal in 7. It was off by a mean 122 K (23% of the absolute temperature; +89 K with its sign) in 11 lowest reported temperatures of growth, most of all on the nitrides, against 79 K for guessing their median. In 11 temperatures of decomposition, many only bounds and none on Cu or Ni, it was off by 264 K (51%; +264 K), or 135 K (26%; +84 K) with graphite, against 66 K. Those figures count as 650 °C the 2 that didn't grow below that, and the 7 that didn't decompose (1 with graphite)."], "members": [{"member": "Ru(0001)", "note": "The precursor's carbon has no sink in the model's main runs, so any that stays shuts the face, and limits the growth by assumption. A lack of deposition by the precursor alone, or a window's upper end, is therefore no sign that it's stable. In the other limit, if its carbon can also become graphite with no barrier, which may be too easy, the precursor alone first goes on depositing at 300 °C in rev-vdW-DF2. Only bare C atoms and chains become graphite, so any other fragments can jam the face, and delay that by over 100 K.", "rev-vdW-DF2": 573.0, "r²SCAN+rVV10": 598.0, "optB88-vdW": 573.0, "RPBE": 473.0}, {"member": "Ru(10-11)", "note": "With shared crowding, 523 K. The precursor's carbon has no sink in the model's main runs, so any that stays shuts the face, and limits the growth by assumption. A lack of deposition by the precursor alone, or a window's upper end, is therefore no sign that it's stable. In the other limit, if its carbon can also become graphite with no barrier, which may be too easy, the precursor alone first goes on depositing at 275 °C in rev-vdW-DF2. Only bare C atoms and chains become graphite, so any other fragments can jam the face, and delay that by over 100 K.", "rev-vdW-DF2": 548.0, "r²SCAN+rVV10": 548.0, "optB88-vdW": 573.0, "RPBE": 473.0}, {"member": "Ru(10-15)", "note": "With shared crowding, 473 K. In the model all sites are alike, and each fragment and top has the best place that was found, so on this face every site can act as the step's edge, and the terraces have no paths of their own. As the precursor lands, a ligand already lets go of much of its hold on the metal, so its binding includes that, and its first barriers aren't those of the whole molecule. Whether a search finds such a form is partly chance, and can make similar precursors' binding differ by over 2 eV. The precursor's carbon has no sink in the model's main runs, so any that stays shuts the face, and limits the growth by assumption. A lack of deposition by the precursor alone, or a window's upper end, is therefore no sign that it's stable. In the other limit, if its carbon can also become graphite with no barrier, which may be too easy, the precursor alone first goes on depositing at 125 °C in rev-vdW-DF2. Only bare C atoms and chains become graphite, so any other fragments can jam the face, and delay that by over 100 K.", "rev-vdW-DF2": 398.0, "r²SCAN+rVV10": 423.0, "optB88-vdW": 398.0, "RPBE": 398.0}], "agreement": {"margin": 25.0, "all methods but RPBE": {"on_each_member's_sign": {"agree": 3, "disagree": 0}, "on_each_pair's_order": {"agree": 2, "disagree": 0, "too_close_to_tell": 1}}, "all methods": {"on_each_member's_sign": {"agree": 3, "disagree": 0}, "on_each_pair's_order": {"agree": 2, "disagree": 0, "too_close_to_tell": 1}}, "r²SCAN+rVV10 against rev-vdW-DF2": {"on_each_member's_sign": {"agree": 3, "disagree": 0}, "on_each_pair's_order": {"agree": 2, "disagree": 0, "too_close_to_tell": 1}, "mean_difference": 16.7, "mean_absolute_difference_as_percent_of_the_mean_size": 3.3, "mean_absolute_difference_in_changes_between_members_as_percent_of_their_mean_size": 14.3}, "optB88-vdW against rev-vdW-DF2": {"on_each_member's_sign": {"agree": 3, "disagree": 0}, "on_each_pair's_order": {"agree": 2, "disagree": 0, "too_close_to_tell": 1}, "mean_difference": 8.33, "mean_absolute_difference_as_percent_of_the_mean_size": 1.6, "mean_absolute_difference_in_changes_between_members_as_percent_of_their_mean_size": 14.3}, "RPBE against rev-vdW-DF2": {"on_each_member's_sign": {"agree": 3, "disagree": 0}, "on_each_pair's_order": {"agree": 2, "disagree": 0, "too_close_to_tell": 1}, "mean_difference": -58.3, "mean_absolute_difference_as_percent_of_the_mean_size": 11.5, "mean_absolute_difference_in_changes_between_members_as_percent_of_their_mean_size": 57.1}}}, {"quantity": "the width of the film's window of self-limited growth up to 400 °C, in K (25 for each temperature in it)", "methods_and_checks": ["Our own mean-field simulations of thermal ALD on one face of the film, every 25 °C from 50 to 650 °C, with rate constants from plane-wave DFT: rev-vdW-DF2's structures and vibrations, and each functional's single points. Doses are 10 Pa of the precursor for 2 s and 100 Pa of each co-reactant for 10 s. optB88-vdW is close kin to rev-vdW-DF2, and RPBE has no dispersion, which can give a molecule a false barrier to landing. The model has only the film's own surface and buries free carbon only where a quantity says so, so it can miss the decomposition that ends a real window. It assumes that by-products never return, so that an uphill cycle can run, that a dose of Si or B limits itself, and that just one layer of a compound film can react in a cycle, and mixes freely. It also assumes that H and a co-reactant's own species don't crowd the precursor's, though in DFT's layers they do. Many windows rest on that, so a note gives rev-vdW-DF2's value with shared crowding where it differs. Each cycle has its own list of steps, whose choice can change a carbon-bearing precursor's growth hundreds of times, and decide whether there is any. A full layer can jam, since a step's products need their whole size in it, which can give a false lack of growth. Growth can be very sensitive to those sizes: making one residue 7% smaller cut one cycle's a hundredfold, and giving fragments that differ only in H their own sizes, in place of one, moved some onsets by over 200 K, in several functionals alike. Growth counts as the film's where it's near its composition, the precursor doesn't go on depositing with its residues, and no one foreign solid stays favoured, with over one atom a nm² of its foreign elements on the face, through all the doses (in unlimited growth, the precursor's) of the last cycle, or of most of the last ones where they swing. One usually is after some dose, so a real film may be impure. Growth doesn't count as self-limited where a longer dose of the precursor, or of a co-reactant with Al or Zn, was found to raise the deposit steeply, to several layers. All four functionals put every checked deposition from a halide, a carbonyl or RuO4 too far uphill, by about half of its enthalpy's mean size, so a lack of growth, or etching, may be false even where they agree. This model missed our pass mark against published processes (70% of each outcome right, and temperatures within 50 K, better than guessing their median and 75% in order). So did an earlier version, whose cases guided its changes. It ran at its own doses, on flat faces, and is fitted to no case, but wasn't built blind to any. Growth counted, self-limited or not, at any temperature that the paper tried, unless one foreign solid stayed favoured. The figures are rev-vdW-DF2's. Its new cases are too few for a pass. Of 6 processes that grew the metal, it grew it in 3, but all of those are just old cases with one more dose. In 6 that grew an oxide or a nitride, it grew no metal, but nothing else either. For 7 precursors, its temperatures of decomposition were a mean 219 K from the published ones (42% of the absolute temperature; +162 K with its sign), or 120 K (23%; +40 K) if their carbon can become graphite, against 85 K for guessing their median. Many of the published ones are only upper bounds, and one is disputed. On the old cases, which are no test of the changes, it grew the metal in 19 of the 24 that did (RPBE in 4, and rev-vdW-DF2 in 2 if every adsorbate crowds every other), and wrongly in 3 of the 11 that didn't. It was off by 78 K (16%; +58 K) in 18 lowest reported temperatures of growth, against 47 K for guessing, and by 267 K (50%; +255 K) in 8 of decomposition, or 126 K (24%; +37 K) with graphite, against 86 K. Temperatures outside 50 to 650 °C count as those ends, and without graphite 9 of the 15 precursors didn't decompose below 650 °C. Most of the processes that grew the metal burn the ligands of Ru, Rh or Ir, and none confirms the model's growth from a chloride, or of a silicide or an aluminide. The model also missed our pass mark on published processes for Co, Cu, Ni, Pt, W and four nitrides, with no silicide or aluminide among them. They were listed beforehand, but the model was then changed after runs on closely related cycles, and a few weren't calculated. In rev-vdW-DF2 it grew the metal in 13 of 15 that did (7 if every adsorbate crowds every other, and 4 in RPBE), though two of those were only a Cu precursor's own decomposition. The count stayed at 13 until more of nitrogen's steps were added, which made it 14, but that came after these results had been seen, so the gain is no test. It grew the metal in just 2 of 12 more that had been set aside as poorer tests. It grew a conducting nitride in 2 of 10 that did, and only from 450 °C. Of 28 that gave an oxide, another nitride or nothing, it wrongly grew the conductor in 11 (4 with that crowding), and nothing in 14. With O₂ or O₃ as the only co-reactant, all 12 processes of Co, Cu, Ni and W really gave oxides, but it gave the metal in 7. It was off by a mean 122 K (23% of the absolute temperature; +89 K with its sign) in 11 lowest reported temperatures of growth, most of all on the nitrides, against 79 K for guessing their median. In 11 temperatures of decomposition, many only bounds and none on Cu or Ni, it was off by 264 K (51%; +264 K), or 135 K (26%; +84 K) with graphite, against 66 K. Those figures count as 650 °C the 2 that didn't grow below that, and the 7 that didn't decompose (1 with graphite)."], "members": [{"member": "Ru(0001)", "note": "The precursor's carbon has no sink in the model's main runs, so any that stays shuts the face, and limits the growth by assumption. A lack of deposition by the precursor alone, or a window's upper end, is therefore no sign that it's stable. In the other limit, if its carbon can also become graphite with no barrier, which may be too easy, the precursor alone first goes on depositing at 300 °C in rev-vdW-DF2. Only bare C atoms and chains become graphite, so any other fragments can jam the face, and delay that by over 100 K. ", "rev-vdW-DF2": 0.0, "r²SCAN+rVV10": 100.0, "optB88-vdW": 0.0, "RPBE": 0.0}, {"member": "Ru(10-11)", "note": "The precursor's carbon has no sink in the model's main runs, so any that stays shuts the face, and limits the growth by assumption. A lack of deposition by the precursor alone, or a window's upper end, is therefore no sign that it's stable. In the other limit, if its carbon can also become graphite with no barrier, which may be too easy, the precursor alone first goes on depositing at 275 °C in rev-vdW-DF2. Only bare C atoms and chains become graphite, so any other fragments can jam the face, and delay that by over 100 K.", "rev-vdW-DF2": 0.0, "r²SCAN+rVV10": 0.0, "optB88-vdW": 0.0, "RPBE": 0.0}, {"member": "Ru(10-15)", "note": "In the model all sites are alike, and each fragment and top has the best place that was found, so on this face every site can act as the step's edge, and the terraces have no paths of their own. As the precursor lands, a ligand already lets go of much of its hold on the metal, so its binding includes that, and its first barriers aren't those of the whole molecule. Whether a search finds such a form is partly chance, and can make similar precursors' binding differ by over 2 eV. The precursor's carbon has no sink in the model's main runs, so any that stays shuts the face, and limits the growth by assumption. A lack of deposition by the precursor alone, or a window's upper end, is therefore no sign that it's stable. In the other limit, if its carbon can also become graphite with no barrier, which may be too easy, the precursor alone first goes on depositing at 125 °C in rev-vdW-DF2. Only bare C atoms and chains become graphite, so any other fragments can jam the face, and delay that by over 100 K.", "rev-vdW-DF2": 0.0, "r²SCAN+rVV10": 0.0, "optB88-vdW": 0.0, "RPBE": 0.0}], "agreement": {"margin": 25.0, "all methods but RPBE": {"on_each_member's_sign": {"agree": 0, "disagree": 0, "too_close_to_tell": 3}, "on_each_pair's_order": {"agree": 0, "disagree": 0, "too_close_to_tell": 3}}, "all methods": {"on_each_member's_sign": {"agree": 0, "disagree": 0, "too_close_to_tell": 3}, "on_each_pair's_order": {"agree": 0, "disagree": 0, "too_close_to_tell": 3}}, "r²SCAN+rVV10 against rev-vdW-DF2": {"on_each_member's_sign": {"agree": 0, "disagree": 0, "too_close_to_tell": 3}, "on_each_pair's_order": {"agree": 0, "disagree": 0, "too_close_to_tell": 3}, "mean_difference": 33.3, "mean_absolute_difference_as_percent_of_the_mean_size": null, "mean_absolute_difference_in_changes_between_members_as_percent_of_their_mean_size": null}, "optB88-vdW against rev-vdW-DF2": {"on_each_member's_sign": {"agree": 0, "disagree": 0, "too_close_to_tell": 3}, "on_each_pair's_order": {"agree": 0, "disagree": 0, "too_close_to_tell": 3}, "mean_difference": 0.0, "mean_absolute_difference_as_percent_of_the_mean_size": null, "mean_absolute_difference_in_changes_between_members_as_percent_of_their_mean_size": null}, "RPBE against rev-vdW-DF2": {"on_each_member's_sign": {"agree": 0, "disagree": 0, "too_close_to_tell": 3}, "on_each_pair's_order": {"agree": 0, "disagree": 0, "too_close_to_tell": 3}, "mean_difference": 0.0, "mean_absolute_difference_as_percent_of_the_mean_size": null, "mean_absolute_difference_in_changes_between_members_as_percent_of_their_mean_size": null}}}]}